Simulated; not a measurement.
{"reaction": "WH3F3 + SiH4 → WH4F2 + SiH3F", "what": "Exchange of ligands in the gas: F on W changes places with H on the Si of SiH4.", "about": "One reaction of two uncharged molecules in the gas. The first is a precursor for atomic layer or chemical vapour deposition, a fragment of one or the product of its earlier exchanges, and the other a co-reactant, etchant, by-product or radical that it may meet. Such reactions run where doses overlap, and are only analogues of those on a surface. The reaction was listed by rule, so the same pair may react faster in another way, and its molecules may never have been made. Each is taken as a monomer, though some, such as BH3 and many of Al's, dimerise. Formulas show which atoms are joined, and no multiple bonds.", "method": {"program": "PySCF 2.15.1, in Gaussian basis sets with density fitting. Elements beyond Kr have scalar-relativistic core potentials, and lighter ones no relativity.", "search": "The learned potential OrbMol-v2 searched each molecule's shapes, conformers and spins. It sought the path from random guesses with the bonds half made, and by drawing the free molecules together, and followed each saddle down on both sides. Isomers of one complex are taken to interconvert freely.", "structures": "The lowest few forms of each molecule and the lowest path's saddles were relaxed in ωB97X-D3(BJ), in def2-TZVP with def2-SVP on C and H. So were that path's intermediates, and the reactants' complex and the deepest one where the potential binds them by over 34 kJ/mol, in one whole spin. That functional also gave the harmonic vibrations (by finite differences), the dipoles, the Mayer bond orders and the Hirshfeld charges, whose free atoms are spherical, spin-restricted Hartree–Fock ones.", "energies": "Single points on those structures in def2-TZVPD, with no counterpoise correction. ωB97M-V is the main method, and each molecule has the spin that is lowest in it. Open shells are unrestricted, and so is a singlet saddle, pair's complex or molecule with a partly filled d shell, where ωB97X-D3(BJ) finds that lower. Those states were tested for stability only in that functional, from which the others start. The d⁰ molecules of Cr, Ru and Os were tested too, unless a doubt says otherwise, but are taken as open shells only where all four functionals prefer that by 8 kJ/mol or more, since exact exchange favours it. Other singlet molecules are restricted and untested. r²SCAN has no exact exchange, and usually puts barriers too low. Spin–orbit coupling is left out, but for the levels of free O, OH and halogen atoms, which are from separate first-order PBE0 runs in our DFT code.", "CCSD(T)": "On restricted Hartree–Fock orbitals with a frozen core, in def2-TZVPP, plus MP2's change on going to def2-QZVPP. It isn't extrapolated to a complete basis. Transition metals' outer s and p shells, and the d shells of Ga to Br and In to I, are correlated in these valence bases with no counterpoise correction, which overbinds their saddles and complexes (by up to 26 kJ/mol, or 39%, in a few tests in MP2).", "thermal_terms": "Ideal gases at 1 bar, of rigid rotors with unscaled harmonic vibrations, each in one conformer. The entropy of modes under about 100 cm⁻¹ is damped by Grimme's formula. All the methods share these terms.", "rates": "Transition-state theory from the free reactants over each saddle, with Eckart's tunnelling. That is in series with their meeting, as hard spheres 5 Å across, and with the products' parting, by detailed balance with such a meeting (or for a single product, with its falling apart at kT/h). They're forward rates, in the limit of high pressure, with any complex in a steady state. An error of 10 kJ/mol changes one eightfold at 300 °C. The shared entropies' error can be tenfold too, and isn't in the spread."}, "known_errors": ["Against measurements on small molecules, ωB97M-V missed three of our five marks. Its reaction enthalpies are off by 7 kJ/mol on average (8%) in 27 cases with no transition metal, which passed, and by 20 (24%) in 14 with one, which missed. Its 16 rates of abstraction are off threefold on average, which passed. Its 12 other rates are off twentyfold, and their changes between like cases by 106%, which missed. The worst are its only two of transition metals: Ti(NMe2)4 with NH3 is ten million times too slow, for no known reason, and Fe(CO)4 with H2, which changes spin, 20,000 times too fast. Its 20 activation energies are off by 7 kJ/mol (42%), which missed. In that order CCSD(T), which lacks that Ti case, is off by 6%, 16%, elevenfold, eightfold and 21%. Four more cases have no calculated rate. Nearly all the rates are of silanes and germanes, and none is of Mo, W, Ru, Rh or Ir, nor of an exchange between centres, a silylation, an addition to an oxo or a transfer of O.", "In 47 random cases with a rate, most of them small, a separate search from other random starts gave one over ten times higher in 1 (2%), by 300,000 times, and over ten times lower in 2.", "DFT refines only the potential's lowest saddle for a stage, unless that fails. "], "molecules": {"WH3F3": {"spin": "singlet", "reacting_bonds": ["W–F 1.82 Å, order 1.13"], "charges_e": ["W +0.69"], "dipole_D": 1.42, "symmetry_number": 1}, "SiH4": {"spin": "singlet", "reacting_bonds": ["Si–H 1.48 Å, order 0.96"], "charges_e": ["Si +0.29"], "dipole_D": 0.0, "symmetry_number": 12}, "WH4F2": {"search": "This form is from a further search, which made its ligands change places. It's 38 kJ/mol under the first search's in ωB97M-V, from which the path was sought.", "spin": "singlet", "reacting_bonds": ["W–H 1.68 Å, order 0.91"], "charges_e": ["W +0.62"], "dipole_D": 0.8, "symmetry_number": 1}, "SiH3F": {"spin": "singlet", "reacting_bonds": ["Si–F 1.61 Å, order 1.06"], "charges_e": ["Si +0.43"], "dipole_D": 1.32, "symmetry_number": 3}}, "reaction_enthalpy_at_298_K_kJ_mol": {"ωB97M-V": -0.5, "PW6B95-D3(BJ)": -2.9, "PBE0-D3(BJ)": -3.1, "r²SCAN-D4": 7.3, "CCSD(T)": -4.3, "range": "11.6 kJ/mol, of values near zero", "signs": "differ"}, "of_which_zero_point_kJ_mol": 8.0, "reaction_entropy_at_298_K_J_mol_K": 5.9, "ωB97M-V_reaction_free_energy_at_1_bar_kJ_mol": {"100 °C": -2.8, "200 °C": -3.4, "300 °C": -3.9, "400 °C": -4.3}, "paths": [{"whole_spin": "singlet", "tries": 192, "path": "The lowest found. A lower one may exist.", "stages": [{"saddle_between": "the reactants' complex and the products' complex, by descents in DFT", "imaginary_mode_cm-1": "322i", "enthalpy_over_the_free_reactants_at_298_K_kJ_mol": {"ωB97M-V": 32.1, "PW6B95-D3(BJ)": 34.3, "PBE0-D3(BJ)": 35.6, "r²SCAN-D4": 35.1, "CCSD(T)": 34.4, "range": "3.5 kJ/mol, 10% of their mean size", "signs": "agree"}, "of_which_zero_point_kJ_mol": 8.1, "entropy_at_298_K_J_mol_K": -151.9, "parting": ["W–F 2.14 Å, order 0.33", "Si–H 1.72 Å, order 0.49"], "forming": ["W–H 1.89 Å, order 0.37", "Si–F 1.84 Å, order 0.57"], "other_bonds_between_the_two": ["W–Si 3.04 Å, order 0.16"], "charge_on_the_first_reactants_atoms_e": 0.02, "structure_Å": "W 0.00 0.00 0.00; F -0.46 -1.76 -0.02; F -2.05 0.43 0.41; F 0.24 1.80 -0.10; H 1.24 -0.26 -1.11; H 0.36 -0.02 1.67; H 1.58 -0.29 0.50; Si -2.69 0.51 -1.32; H -1.02 0.19 -1.58; H -3.75 1.39 -0.74; H -3.13 -0.89 -1.48; H -2.52 1.14 -2.66"}], "lowest_complexes_found": [{"what": "the products' complex", "enthalpy_over_the_free_reactants_at_298_K_kJ_mol": {"ωB97M-V": -13.2, "PW6B95-D3(BJ)": -2.2, "PBE0-D3(BJ)": 1.9, "r²SCAN-D4": 2.4, "range": "15.6 kJ/mol, of values near zero", "signs": "differ"}, "entropy_at_298_K_J_mol_K": -133.3, "parting": ["W–F 2.34 Å, order 0.15", "Si–H 2.69 Å, order 0.05"], "forming": ["W–H 1.79 Å, order 0.80", "Si–F 1.66 Å, order 0.85"], "charge_on_the_first_reactants_atoms_e": -0.11}]}], "rates": {"°C": [100, 200, 300, 400], "log10_rate_constant_cm3_per_molecule_and_s": {"ωB97M-V": [-18.8, -17.7, -17.0, -16.4], "PW6B95-D3(BJ)": [-19.1, -18.0, -17.2, -16.6], "PBE0-D3(BJ)": [-19.3, -18.1, -17.3, -16.7], "r²SCAN-D4": [-19.2, -18.0, -17.2, -16.6], "CCSD(T)": [-19.2, -18.0, -17.2, -16.6], "range": [0.5, 0.4, 0.3, 0.3]}, "ωB97M-V_log10_chance_per_collision": [-9.4, -8.4, -7.7, -7.1], "ωB97M-V_limited_at_300_°C_by": "a saddle", "ωB97M-V_tunnelling_factor_at_the_highest_saddle": [1.1, 1.0, 1.0, 1.0]}, "run_times": ["search over shapes, conformers and spins, with the learned potential OrbMol-v2, 4 runs (5 to 7 atoms): 13 to 18 s each on 4 vCPUs (AMD EPYC, Intel Xeon).", "ωB97X-D3(BJ) relaxations and vibrations, and single points in four functionals, in PySCF, 4 runs (7 atoms): 99 to 187 s each on 8 vCPUs (AMD EPYC).", "search for forms with the ligands in other places, with the learned potential OrbMol-v2, 3 runs (7 atoms): 16 to 34 s each on 4 vCPUs (AMD EPYC, Intel Xeon).", "ωB97X-D3(BJ) relaxations and vibrations, and single points in four functionals, in PySCF, 3 runs (5 to 7 atoms): 24 to 269 s each on 4 vCPUs (AMD EPYC, Intel Xeon).", "search for a reaction's path, with the learned potential OrbMol-v2, 2 runs (12 atoms): 310 to 559 s each on 16 vCPUs (AMD EPYC).", "ωB97X-D3(BJ) saddle search and vibrations, and single points in four functionals, in PySCF (12 atoms): 1,582 s on 8 vCPUs (Intel Xeon).", "ωB97X-D3(BJ) relaxation of a complex, its vibrations, and single points in four functionals, in PySCF (12 atoms): 300 s on 8 vCPUs (AMD EPYC).", "CCSD(T) in a triple-zeta basis, and MP2 in that and a quadruple-zeta one, in PySCF (12 atoms): 1,560 s on 16 vCPUs (AMD EPYC).", "CCSD(T) in a triple-zeta basis, and MP2 in that and a quadruple-zeta one, in PySCF, 2 runs (7 atoms): 212 to 295 s each on 8 vCPUs (AMD EPYC).", "CCSD(T) in a triple-zeta basis, and MP2 in that and a quadruple-zeta one, in PySCF, 2 runs (5 atoms): 18 to 38 s each on 4 vCPUs (AMD EPYC)."]}